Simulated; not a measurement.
{"series": "Adsorption of NH3 on β-Si₃N₄(0001)", "what_changes": "how the surface is ended", "about": "These values are gathered from the members' own records, and the series may have further members that aren't given here. A pair of members is compared in the methods that have both. The methods disagree on it if two put it in opposite orders, each by more than any stated margin, and it's otherwise too close to tell if one is within that margin. Signs are counted likewise. A percentage is null where the mean size is within the margin. Agreement between methods doesn't show that they're right.", "quantities": [{"quantity": "adsorption energy, in eV", "methods_and_checks": ["Plane-wave PAW DFT, with one adsorbate in a periodic slab's cell. A learned potential proposed the poses, r²SCAN+rVV10 relaxed the best, and the other functionals took its lowest structure, which they relaxed again on metals and left as it was elsewhere, so another form may be lower in them. Each value is for the lowest structure found in which the adsorbate stays whole, counted from the clean slab and the free adsorbate, and is negative for binding. A member that reacted in every start, or in effect in its lowest structure, is missing. Reactions weren't searched for and no barrier was calculated, so a member with no remark on a lower product may be only metastable too. Members can also differ in their cell, as each one's coverage shows, and unlike surfaces in their slab's thickness and in how fully they're ended."], "members": [{"member": "bare β-Si₃N₄(0001)", "note": "0.7 per nm²; N bonded to the surface's Si at 1.84 Å, hydrogen-bonded; counted from a metastable form of the clean slab; its class is unchecked against measurements", "r²SCAN+rVV10": -2.92, "rev-vdW-DF2": -2.72, "RPBE-D3": -2.55, "HSE06-D3": -2.97, "ωB97M-V": -2.88}, {"member": "β-Si₃N₄(0001) with 6.0 Cl and 6.0 NH per nm²", "note": "0.7 per nm²; no bond to the surface; its class is unchecked against measurements", "r²SCAN+rVV10": -0.19, "rev-vdW-DF2": -0.16, "RPBE-D3": -0.16, "HSE06-D3": -0.18, "ωB97M-V": -0.19}, {"member": "β-Si₃N₄(0001) with 6.0 F and 6.0 NH per nm²", "note": "0.7 per nm²; no bond to the surface; its class is unchecked against measurements", "r²SCAN+rVV10": -0.44, "rev-vdW-DF2": -0.39, "RPBE-D3": -0.41, "HSE06-D3": -0.42, "ωB97M-V": -0.44}, {"member": "β-Si₃N₄(0001) with 6.0 Si–H and 6.0 NH per nm²", "note": "0.7 per nm²; no bond to the surface; its class is unchecked against measurements", "r²SCAN+rVV10": -0.35, "rev-vdW-DF2": -0.33, "RPBE-D3": -0.36, "HSE06-D3": -0.36, "ωB97M-V": -0.36}, {"member": "β-Si₃N₄(0001) with 6.0 NH₂ and 6.0 NH per nm²", "note": "0.7 per nm²; hydrogen-bonded; its class is unchecked against measurements", "r²SCAN+rVV10": -0.3, "rev-vdW-DF2": -0.24, "RPBE-D3": -0.31, "HSE06-D3": -0.29, "ωB97M-V": -0.27}, {"member": "β-Si₃N₄(0001) with 6.0 OH and 6.0 NH per nm²", "note": "0.7 per nm²; hydrogen-bonded; counted from a metastable form of the clean slab; its class is unchecked against measurements", "r²SCAN+rVV10": -0.67, "rev-vdW-DF2": -0.66, "RPBE-D3": -0.62, "HSE06-D3": -0.67, "ωB97M-V": -0.59}], "agreement": {"margin": 0.05, "all methods": {"on_each_member's_sign": {"agree": 6, "disagree": 0}, "on_each_pair's_order": {"agree": 13, "disagree": 0, "too_close_to_tell": 2}}, "rev-vdW-DF2 against r²SCAN+rVV10": {"on_each_member's_sign": {"agree": 6, "disagree": 0}, "on_each_pair's_order": {"agree": 14, "disagree": 0, "too_close_to_tell": 1}, "mean_difference": 0.0617, "mean_absolute_difference_as_percent_of_the_mean_size": 7.6, "mean_absolute_difference_in_changes_between_members_as_percent_of_their_mean_size": 7.3}, "RPBE-D3 against r²SCAN+rVV10": {"on_each_member's_sign": {"agree": 6, "disagree": 0}, "on_each_pair's_order": {"agree": 13, "disagree": 0, "too_close_to_tell": 2}, "mean_difference": 0.0767, "mean_absolute_difference_as_percent_of_the_mean_size": 10.3, "mean_absolute_difference_in_changes_between_members_as_percent_of_their_mean_size": 14.0}, "HSE06-D3 against r²SCAN+rVV10": {"on_each_member's_sign": {"agree": 6, "disagree": 0}, "on_each_pair's_order": {"agree": 14, "disagree": 0, "too_close_to_tell": 1}, "mean_difference": -0.00333, "mean_absolute_difference_as_percent_of_the_mean_size": 2.1, "mean_absolute_difference_in_changes_between_members_as_percent_of_their_mean_size": 2.8}, "ωB97M-V against r²SCAN+rVV10": {"on_each_member's_sign": {"agree": 6, "disagree": 0}, "on_each_pair's_order": {"agree": 14, "disagree": 0, "too_close_to_tell": 1}, "mean_difference": 0.0233, "mean_absolute_difference_as_percent_of_the_mean_size": 3.3, "mean_absolute_difference_in_changes_between_members_as_percent_of_their_mean_size": 4.0}}}]}